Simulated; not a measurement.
{"property": "local vibrational modes of a defect", "host": "monoclinic ZrO₂", "formula": "ZrO2", "defect": "C on a site of O paired with C on a site of O", "symbol": "C_O–C_O", "charge": "0", "space_group_of_the_host": "P2_1/c", "series": ["Local modes of C on a site of O paired with another defect, in monoclinic ZrO₂", "Local modes of C_O–C_O in monoclinic ZrO₂, by charge", "Local modes of C_O–C_O(0) across hosts"], "method": "Every value is calculated by DFT, and not measured, in the plane-wave PAW program VASP 6.6.1, and is in the meta-GGA r²SCAN unless it's under another method's name. The cell has 72 sites, on the lattice of r²SCAN in our DFT code, with one mean-value k-point, a cutoff of 500 eV and the PAW files C_GW_new, O_GW_new and Zr_sv_GW. Each run began with a rough one in PBEsol. The form and spin that it starts from were the lowest at this charge in HSE06, in a search of many sites, shapes and spins in our DFT code, on an earlier build, in which this charge is stable for some Fermi levels. That leaves out states whose carrier spreads into the host's bands. Such a search misses a lower form in about 4% of cases. r²SCAN relaxed that start, and moved each light atom (C#2 and C#1) by ±0.02 Å along three axes. The other force constants began as the perfect supercell's in r²SCAN, with guessed springs for new bonds. Those that a local mode needs were then calculated, by further moves along it, until at least 95% of it lay along calculated moves. That analysis is by our own code. To compare methods, the screened hybrid HSE06 and the GGAs PBEsol and RPBE were each set to relax the defect in that cell, and to move it there along the highest of those modes, up to three (only the highest of a degenerate set), allowing for a small change in their shape. All keep that one lattice. Each method's own would change its values. There is no dispersion term, spin–orbit coupling, temperature or zero-point expansion of the lattice.", "lab_check": "For modes of heavier atoms, r²SCAN passed a check against 45 measured lines in semiconductors, with none in an oxide. It found no mode for one. Its harmonic values of the rest were 2.0% off on average and 9% at worst, and its changes between defects in one host were 8% off, with the right sign in 269 of the 270 that were over 3%. HSE06 was about 2% off, and PBEsol and RPBE 3 to 4% too low. Over both H and heavier atoms, 45 isotope shifts were 4.6% off. Most of the measured lines were read in abstracts, reviews and tables, and no mode in a gap of the host's bands was among them.", "known_error": "In 95 defects in oxides, nitrides and other crystals with wide gaps, a cell of about twice this size changed local modes by 0.5% on average and 2.6% at most, but for one that relaxed otherwise. A 2×2×2 k-mesh changed those of about 120 defects by 0.2% on average and 3% at most. Harder PAW files at 950 eV changed 115 defects' modes by 0.5% on average and 7% at most. Moving every atom changed three defects' by at most 0.2%. A mode near a band's edge can count as local in one cell and not in another, and one can be missed if it's weakly localised, above all in a gap, or if it lies mostly on a displaced neighbour. Under 1,000 cm⁻¹ HSE06's values, which come from its forces, are now and then rough. ", "definitions": "A local mode here lies outside the perfect crystal's phonon bands (over 1% above their top, or in a gap and 2.5% clear of them), and has at least 30% of its kinetic energy on the light atoms and their neighbours. The defect's other atoms may have modes of their own, which are given apart, and only where they were calculated and lie over 2% above the bands. The point group is that of the atoms within about 3 Å of the defect, to 0.05 Å. Modes that it makes degenerate are given as one, at their mean, since the cell's shape and its k-points can split them, and can lower the point group too. Wavenumbers are harmonic unless they're called anharmonic, and are for each element's commonest isotope. Whether a mode shows in infrared absorption or Raman scattering isn't calculated. A light atom's force constants and own wavenumbers are with every other atom held, along its three principal axes, and aren't lines of a spectrum. Its quartiles are those of the wavenumbers among which its kinetic energy along that axis is shared once all atoms move. Inside the host's bands these are rough, since they rest mostly on the perfect crystal's force constants, and are no sharp lines. A small v is a vacancy.", "structure_in_r²SCAN": {"shape": "One C lies 0.71 Å from a 4-fold site of O, with 1 C at 1.37 Å, 4 Zr at 2.16 to 2.53 Å and 3 O at 2.66 to 2.77 Å. One C lies 0.51 Å from a 3-fold site of O, with 1 C at 1.37 Å, 3 Zr at 2.18 to 2.43 Å and 2 O at 2.77 to 2.79 Å. Those two atoms are 1.37 Å apart.", "point_group": "C1", "atoms_Å": {"C#1": "0.000 0.000 0.000", "C#2": "-1.166 -0.419 -0.586", "Zr#3": "-1.027 -1.192 1.475", "Zr#4": "-0.413 1.323 -1.665", "Zr#5": "-3.309 -1.494 -0.970", "Zr#6": "1.694 -1.517 -1.002", "Zr#7": "1.260 1.517 1.583", "O#8": "0.221 2.654 -0.064"}, "largest_force_left_eV/Å": 0.005}, "electrons_in_r²SCAN": {"net_spin_μB": 0, "least_gap_within_one_spin_at_the_k_point_eV": 1.41, "energies_of_other_net_spins_above_it_unrelaxed_eV": {"2 μB": 1.07}}, "top_of_the_host's_phonon_bands_in_r²SCAN": "806 cm⁻¹, from the force constants of a perfect cell of 144 sites. Those lack the long-range field of the longest longitudinal optical waves, which may lie higher, or in a gap. Without that field a gap among the optical bands can also close, and a mode in it then isn't listed.", "local_modes": [{"r²SCAN_wavenumber_cm⁻¹": 1364, "degeneracy": 1, "lies": "69% above the host's phonon bands", "motion": "It mainly stretches C#1–C#2.", "shares_of_its_kinetic_energy": {"C#2": 0.51, "C#1": 0.48}, "moves_for_a_longest_of_1": {"C#1": "0.83 0.30 0.40", "C#2": "-0.85 -0.33 -0.41"}, "changes_of_bonds_with_those_moves": {"C#1–C#2": 1.97, "C#2–Zr#4": 0.37, "C#2–Zr#3": 0.33, "C#2–Zr#5": -0.97, "C#1–Zr#3": 0.3, "C#1–Zr#4": 0.29, "C#1–Zr#6": -0.22, "C#1–Zr#7": -0.85, "C#1–O#8": -0.37}, "isotopes_in_r²SCAN": [{"change": "¹³C in place of ¹²C at C#2 and C#1", "wavenumber_cm⁻¹": 1310, "shift_cm⁻¹": -53.6}], "by_method_cm⁻¹": {"r²SCAN": 1364, "HSE06": 1394, "PBEsol": 1348, "RPBE": 1340}, "methods'_range_as_%_of_their_mean": 4.0}], "light_atoms_in_r²SCAN": [{"atom": "C#2", "neighbours_Å": {"C#1": 1.37, "Zr#4": 2.183, "Zr#3": 2.206, "Zr#5": 2.429}, "principal_axes": [{"axis": "-0.84 -0.37 -0.39", "force_constant_eV/Å²": 45.0, "own_wavenumber_cm⁻¹": 1010, "quartiles_cm⁻¹": [310, 1360, 1360]}, {"axis": "-0.10 -0.60 0.79", "force_constant_eV/Å²": 22.7, "own_wavenumber_cm⁻¹": 718, "quartiles_cm⁻¹": [720, 730, 740]}, {"axis": "-0.53 0.71 0.47", "force_constant_eV/Å²": 6.12, "own_wavenumber_cm⁻¹": 372, "quartiles_cm⁻¹": [270, 380, 440]}]}, {"atom": "C#1", "neighbours_Å": {"C#2": 1.37, "Zr#3": 2.157, "Zr#4": 2.167, "Zr#6": 2.485, "Zr#7": 2.529, "O#8": 2.664}, "principal_axes": [{"axis": "-0.87 -0.32 -0.38", "force_constant_eV/Å²": 42.6, "own_wavenumber_cm⁻¹": 983, "quartiles_cm⁻¹": [300, 630, 1360]}, {"axis": "-0.13 -0.60 0.79", "force_constant_eV/Å²": 23.6, "own_wavenumber_cm⁻¹": 731, "quartiles_cm⁻¹": [730, 740, 800]}, {"axis": "-0.48 0.74 0.47", "force_constant_eV/Å²": 9.59, "own_wavenumber_cm⁻¹": 466, "quartiles_cm⁻¹": [380, 470, 530]}]}], "bonds_by_method_Å": {"C#1–C#2": {"r²SCAN": 1.37, "HSE06": 1.368, "PBEsol": 1.376, "RPBE": 1.38}}, "host_crystal": {"primitive_cell_Å": ["5.1534 0.0000 -0.0098", "0.0000 5.2249 0.0000", "-0.8617 0.0000 5.2606"], "supercell_matrices": {"72 sites": [[-1, 1, 1], [-1, -1, 1], [1, 0, 2]]}}, "run_times": ["r²SCAN relaxation, force constants and local modes, in VASP, in the small cell (72 atoms): 2,183 s on 16 vCPUs (AMD EPYC).", "HSE06 relaxation and displacements, in VASP, in the small cell (72 atoms): 1,872 s on 32 vCPUs (AMD EPYC).", "PBEsol relaxation and displacements, in VASP, in the small cell (72 atoms): 492 s on 16 vCPUs (Intel Xeon).", "RPBE relaxation and displacements, in VASP, in the small cell (72 atoms): 508 s on 16 vCPUs (AMD EPYC).", "r²SCAN single point at another spin, in VASP, in the small cell (72 atoms): 220 s on 16 vCPUs (AMD EPYC)."]}